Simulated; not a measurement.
{"series": "Adsorption of compounds of Al on a free monolayer of MoS₂, with one top S in 16 missing, beyond DFT", "what_changes": "the ligands", "about": "These values are gathered from the members' own records, and the series may have further members that aren't given here. A pair of members is compared in the methods that have both. The methods disagree on it if two put it in opposite orders, each by more than any stated margin, and it's otherwise too close to tell if one is within that margin. Signs are counted likewise. A percentage is null where the mean size is within the margin. Agreement between methods doesn't show that they're right.", "quantities": [{"quantity": "adsorption energy, in eV", "methods_and_checks": ["Plane-wave PAW DFT, with one adsorbate in a periodic slab's cell. A learned potential proposed the poses, r²SCAN+rVV10 relaxed the best, and the other functionals took its lowest structure, which they relaxed again on metals and left as it was elsewhere, so another form may be lower in them. Each value is for the lowest structure found in which the adsorbate stays whole, counted from the clean slab and the free adsorbate, and is negative for binding. A member that reacted in every start, or in effect in its lowest structure, is missing. Reactions weren't searched for and no barrier was calculated, so a member with no remark on a lower product may be only metastable too. Members can also differ in their cell, as each one's coverage shows, and unlike surfaces in their slab's thickness and in how fully they're ended. The methods beyond DFT are single points on r²SCAN+rVV10's structures. The RPA takes the whole slab and PBEsol's orbitals, and rSE adds renormalised single excitations. A CCSD(T)-corrected value is RPA+rSE's on the slab, or failing that r²SCAN+rVV10's, plus CCSD(T)'s difference from it on a capped cluster."], "members": [{"member": "AlCl3", "note": "0.7 per nm²; Al bonded to the surface's S at 2.50 Å; counted from the monomer, though its vapour can be largely dimers; in r²SCAN+rVV10 its class is unchecked against measurements; in RPA+rSE its class is unchecked against measurements", "RPA+rSE": -0.86, "RPA": -0.69, "r²SCAN+rVV10": -0.86, "rev-vdW-DF2": -0.79, "RPBE-D3": -0.91, "HSE06-D3": -1.19, "ωB97M-V": -0.92}, {"member": "AlMe2Cl", "note": "0.7 per nm²; Al bonded to the surface's S at 2.63 Å; counted from the monomer, though its vapour can be largely dimers; in r²SCAN+rVV10 its class is unchecked against measurements; in RPA+rSE its class is unchecked against measurements", "RPA+rSE": -0.7, "RPA": -0.54, "r²SCAN+rVV10": -0.71, "rev-vdW-DF2": -0.65, "RPBE-D3": -0.75, "HSE06-D3": -0.97, "ωB97M-V": -0.77}, {"member": "AlMe3", "note": "0.7 per nm²; Al partly bonded to the surface's S at 2.68 Å; counted from the monomer, though its vapour can be largely dimers; in r²SCAN+rVV10 its class is unchecked against measurements; in RPA+rSE its class is unchecked against measurements", "RPA+rSE": -0.66, "RPA": -0.48, "r²SCAN+rVV10": -0.65, "rev-vdW-DF2": -0.6, "RPBE-D3": -0.7, "HSE06-D3": -0.89, "ωB97M-V": -0.72}], "agreement": {"margin": 0.05, "all methods": {"on_each_member's_sign": {"agree": 3, "disagree": 0}, "on_each_pair's_order": {"agree": 2, "disagree": 0, "too_close_to_tell": 1}}, "RPA against RPA+rSE": {"on_each_member's_sign": {"agree": 3, "disagree": 0}, "on_each_pair's_order": {"agree": 2, "disagree": 0, "too_close_to_tell": 1}, "mean_difference": 0.17, "mean_absolute_difference_as_percent_of_the_mean_size": 23.0, "mean_absolute_difference_in_changes_between_members_as_percent_of_their_mean_size": 10.0}, "r²SCAN+rVV10 against RPA+rSE": {"on_each_member's_sign": {"agree": 3, "disagree": 0}, "on_each_pair's_order": {"agree": 2, "disagree": 0, "too_close_to_tell": 1}, "mean_difference": 0.0, "mean_absolute_difference_as_percent_of_the_mean_size": 0.9, "mean_absolute_difference_in_changes_between_members_as_percent_of_their_mean_size": 10.0}, "rev-vdW-DF2 against RPA+rSE": {"on_each_member's_sign": {"agree": 3, "disagree": 0}, "on_each_pair's_order": {"agree": 2, "disagree": 0, "too_close_to_tell": 1}, "mean_difference": 0.06, "mean_absolute_difference_as_percent_of_the_mean_size": 8.1, "mean_absolute_difference_in_changes_between_members_as_percent_of_their_mean_size": 10.0}, "RPBE-D3 against RPA+rSE": {"on_each_member's_sign": {"agree": 3, "disagree": 0}, "on_each_pair's_order": {"agree": 2, "disagree": 0, "too_close_to_tell": 1}, "mean_difference": -0.0467, "mean_absolute_difference_as_percent_of_the_mean_size": 6.3, "mean_absolute_difference_in_changes_between_members_as_percent_of_their_mean_size": 5.0}, "HSE06-D3 against RPA+rSE": {"on_each_member's_sign": {"agree": 3, "disagree": 0}, "on_each_pair's_order": {"agree": 2, "disagree": 0, "too_close_to_tell": 1}, "mean_difference": -0.277, "mean_absolute_difference_as_percent_of_the_mean_size": 37.4, "mean_absolute_difference_in_changes_between_members_as_percent_of_their_mean_size": 50.0}, "ωB97M-V against RPA+rSE": {"on_each_member's_sign": {"agree": 3, "disagree": 0}, "on_each_pair's_order": {"agree": 2, "disagree": 0, "too_close_to_tell": 1}, "mean_difference": -0.0633, "mean_absolute_difference_as_percent_of_the_mean_size": 8.6, "mean_absolute_difference_in_changes_between_members_as_percent_of_their_mean_size": 5.0}}}]}